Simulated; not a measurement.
{"subject": "Segregation of B to the Σ3 (111)[1-10] symmetric tilt boundary of Mo (bcc)", "series": ["Guests at the Σ3 (111)[1-10] symmetric tilt boundary of Mo (bcc), in which the guest changes", "B at the grain boundaries of Mo (bcc), in which the boundary changes", "B at the Σ3 (111)[1-10] symmetric tilt boundary of bcc metals, in which the host changes"], "method": "Plane-wave PAW r²SCAN, at a cutoff of 450 eV, with no spin–orbit coupling, zero-point energy or entropy. The periodic cell has 120 sites and one guest for every 0.69 nm² of the boundary, 8.9 Å from its images. Its size is fixed, and its second boundary, whose atoms are held, is 13.9 Å away. The learned potential PET-MAD proposed forms at the boundary from 66 starts. r²SCAN relaxed 8 of those forms, mostly the likeliest to be lowest. The perfect crystal, in a cell of 128 sites, was searched likewise. The starts had the guest both on sites and in holes, and an atom that it replaces goes to the perfect crystal. The boundary has more symmetry than the whole cell, so some of the forms that were relaxed may be near copies. Only the lowest of any that match is listed. A guest beside a vacancy wasn't tried, and a large one may lie lower there. Relaxations ran to 0.015 eV/Å, looser than the program's default, on 6 k-points with a Gaussian smearing of 0.25 eV. Each energy is a single point on 30 k-points, at a smearing of 0.15 eV, with a search for lower electronic states, extrapolated to no smearing. In those the program solves a few k-points and interpolates to the rest, which isn't its default, and the search's trials take a coarser mesh. The other cells' meshes are about as dense. The other methods are such single points on r²SCAN's lowest structures, scaled to their own volume of Mo: PBEsol (300 eV, lengths × 0.9932) and RPBE (300 eV, lengths × 1.008). Neighbours are an element's atoms up to 1.25 times as far as its nearest. A segregation energy is a form's energy less that of the guest's lowest form in the perfect crystal, so a negative one means that the boundary binds it. Whether the guest would dissolve or precipitate isn't tested.", "known_errors": "In our tests on 14 cases in metals, twice the area moved the lowest segregation energy by 0.04 eV on average (6% of the mean size, and at most 0.20 eV), and the change in the work of separation by 0.05 eV on average (5% of the mean size, and at most 0.39 eV). Harder searches on other potentials found a form over 0.05 eV lower, in the bulk or at the boundary, in none of 40 random cases, and on the faces in 1 of 40.", "lab_check": "This sort missed its lab check, of segregation energies in metals. Differences between guests' enthalpies in one metal were off by 0.43 eV, or 139% of their measured size. The median of three of our higher-energy boundaries stood for a polycrystal. Ours is the lowest site's energy at 0 K, while a measurement is made hot, and averages over many sites.", "clean_boundary": {"method": "r²SCAN", "crystal": "bcc", "sigma": 3, "disorientation_deg": 60.0, "energy_J_m2": 2.026, "excess_volume_A": 0.26, "work_of_separation_J_m2": 4.41, "roomiest_hole_radius_A": 2.1, "roomiest_hole_radius_in_the_bulk_A": 1.76, "repeat_in_coincidence_cells": 1, "found_by": "A search of 2,861 trials on interatomic potentials, ranked by the learned PET-MAD, varied the grains' slide, the boundary's number of atoms and its repeat, at the crystal's composition. r²SCAN relaxed the lowest candidates, and this is the lowest of those that ended soundly, or the simplest that ties with it. Another form lies within 3% of its energy."}, "in_the_perfect_crystal": [{"form": "interstitial", "r²SCAN": {"nearest_site_of_the_clean_cell_A": 1.58, "guest_to_neighbours_A": {"Mo": [1.98, 1.98, 2.2, 2.2, 2.21, 2.21]}, "guest_Voronoi_volume_A3": 9.6, "largest_move_of_the_host_A": 0.41, "guest_Bader_charge_e": -1.09}}, {"form": "in place of Mo", "r²SCAN": {"site_without_the_guest": {"neighbours": "14 Mo at a mean 2.91 Å", "Voronoi_volume_A3": 15.6}, "guest_off_that_site_A": 0.5, "guest_to_neighbours_A": {"Mo": [2.45, 2.45, 2.45, 2.46, 2.62, 3.02, 3.02, 3.03, 3.03]}, "guest_Voronoi_volume_A3": 14.9, "largest_move_of_the_host_A": 0.05, "guest_Bader_charge_e": -0.77, "above_the_lowest_eV": 0.35}}], "at_the_boundary": [{"form": "interstitial, on the plane", "r²SCAN": {"nearest_site_of_the_clean_cell_A": 1.91, "guest_to_neighbours_A": {"Mo": [2.13, 2.13, 2.48, 2.52, 2.54]}, "guest_Voronoi_volume_A3": 12.1, "largest_move_of_the_host_A": 0.22, "guest_Bader_charge_e": -0.86, "segregation_energy_eV": -2.84}}, {"form": "interstitial, on the plane", "r²SCAN": {"nearest_site_of_the_clean_cell_A": 1.94, "guest_to_neighbours_A": {"Mo": [2.13, 2.16, 2.33, 2.33, 2.42, 2.49]}, "guest_Voronoi_volume_A3": 11.9, "largest_move_of_the_host_A": 0.2, "guest_Bader_charge_e": -0.89, "segregation_energy_eV": -2.84}}, {"form": "interstitial, 2.7 Å from the plane", "r²SCAN": {"nearest_site_of_the_clean_cell_A": 0.98, "guest_to_neighbours_A": {"Mo": [2.16, 2.18, 2.27, 2.27, 2.33, 2.37]}, "guest_Voronoi_volume_A3": 11.8, "largest_move_of_the_host_A": 1.25, "guest_Bader_charge_e": -0.96, "segregation_energy_eV": -2.34}}], "lowest_form": {"segregation_energy_eV": {"r²SCAN": -2.84, "PBEsol": -2.78, "RPBE": -2.51}, "agreement": "The methods agree on the sign. In r²SCAN, PBEsol and RPBE the boundary binds the guest. They span 0.33 eV, or 12% of the largest."}, "cohesion": {"method": "The cell is parted at the weakest cut that was found for the clean boundary (others may be as weak) by 13 Å of vacuum, with a dipole correction, and relaxed. The change in the work of separation is the guest's energy on the faces less that in its lowest form at the boundary (Rice and Wang's measure), so a positive one strengthens it and a negative one embrittles it. This is ideal brittle parting, with no plasticity, and it matters only as far as the guest gathers there. r²SCAN relaxed 3 of the potential's forms on the faces.", "lab_check": "This sort passed its lab check, of the sign of a guest's effect on cohesion in metals. Most of those measurements are loose, and the size of the change is unchecked.", "with_the_guest_in_its_lowest_form_on_or_just_under_either_face": {"form": "in place of Mo, 0.5 Å beneath the outermost plane of a face, though open to the vacuum", "r²SCAN": {"site_without_the_guest": {"neighbours": "7 Mo at a mean 2.76 Å"}, "guest_off_that_site_A": 0.54, "guest_to_neighbours_A": {"Mo": [2.12, 2.51, 2.51, 2.52]}, "largest_move_of_the_host_A": 0.2, "guest_Bader_charge_e": -0.9, "change_in_work_function_eV": 0.17, "segregation_energy_eV": -1.93}, "change_in_work_of_separation_eV_per_guest": {"r²SCAN": 0.92, "PBEsol": 0.88, "RPBE": 0.85}, "at_this_coverage": {"r²SCAN": {"J_m2": 0.21, "percent_of_the_clean_work": 4.9}}, "agreement": "The methods agree on the sign. In r²SCAN, PBEsol and RPBE it raises the work of separation of the boundary. They span 0.07 eV, or 8% of the largest."}, "with_the_guest_left_where_that_cut_finds_it": {"form": "added, 0.4 Å beyond the outermost plane of a face", "r²SCAN": {"guest_to_neighbours_A": {"Mo": [2.11, 2.36, 2.36, 2.54]}, "largest_move_of_the_host_A": 0.27, "guest_Bader_charge_e": -0.84, "change_in_work_function_eV": 0.15, "segregation_energy_eV": -1.87}, "change_in_work_of_separation_eV_per_guest": {"r²SCAN": 0.98, "PBEsol": 0.98, "RPBE": 0.92}, "at_this_coverage": {"r²SCAN": {"J_m2": 0.23, "percent_of_the_clean_work": 5.2}}, "agreement": "The methods agree on the sign. In r²SCAN, PBEsol and RPBE it raises the work of this parting, which isn't the easiest. They span 0.06 eV, or 6% of the largest."}}, "structure": {"about": "The lowest form at the boundary, relaxed in r²SCAN, in Å, from the guest outwards. The boundary is normal to z.", "cell": [[8.912, 0.0, 0.0], [4.456, 7.718, 0.0], [0.0, 0.0, 27.811]], "atoms": "B 0.00 0.00 0.00; Mo 0.00 0.08 -2.12; Mo 0.08 -0.11 2.12; Mo -2.14 1.25 0.02; Mo 0.04 -2.52 -0.03; Mo 2.21 1.24 0.01; Mo 0.07 2.45 1.23; Mo 2.21 -1.21 -1.23; Mo -2.21 -1.21 -1.23; Mo -2.14 -1.37 1.22; Mo 0.00 2.64 -1.22; Mo 2.30 -1.38 1.22; Mo -2.17 1.19 2.91; Mo 0.00 -2.51 -2.91; Mo 2.33 1.18 2.90; Mo 2.24 1.38 -2.89; Mo -2.25 1.39 -2.89; Mo 0.08 -2.70 2.89; Mo 0.08 2.47 3.82; Mo 2.23 -1.20 -3.82; Mo -2.24 -1.20 -3.82; Mo -2.16 -1.41 3.82; Mo -0.01 2.67 -3.82; Mo 2.32 -1.41 3.82; Mo -2.16 3.76 1.92; Mo -0.01 0.10 -4.76; Mo 0.08 -0.12 4.76; Mo -4.38 -0.10 1.94; Mo 2.23 -3.79 -1.92; Mo -2.23 -3.79 -1.93; Mo 2.31 3.76 1.91; Mo 4.46 0.08 -1.91; Mo -4.42 -2.59 0.00; Mo 4.53 2.46 1.22; Mo 4.45 2.66 -1.22; Mo -4.46 -2.48 -2.84; Mo -4.37 -2.69 2.84; Mo -2.15 1.17 5.61; Mo -0.01 -2.48 -5.61; Mo 2.31 1.17 5.61; Mo 2.22 1.39 -5.61; Mo -2.24 1.39 -5.61; Mo 0.08 -2.70 5.61; Mo -2.14 3.74 4.70; Mo 4.53 2.46 3.81; Mo 2.22 -3.76 -4.69; Mo -4.37 -0.12 4.70; Mo -2.24 -3.76 -4.70; Mo 4.45 2.66 -3.80; Mo 2.31 3.74 4.69; Mo 4.45 0.09 -4.69; Mo 0.09 2.45 6.52; Mo 2.22 -1.19 -6.52; Mo -2.24 -1.19 -6.52; Mo -2.15 -1.41 6.52; Mo -0.01 2.68 -6.52; Mo 2.32 -1.41 6.52; Mo -0.01 0.10 -7.43; Mo 0.09 -0.13 7.43; Mo -4.47 -2.47 -5.60; Mo -4.37 -2.69 5.60; Mo 4.54 2.45 6.52; Mo 4.45 2.67 -6.51; Mo -2.14 3.73 7.42; Mo 2.22 -3.76 -7.42; Mo -4.37 -0.13 7.43; Mo -2.24 -3.76 -7.42; Mo 2.31 3.73 7.42; Mo 4.44 0.10 -7.42; Mo -2.14 1.15 8.34; Mo -0.01 -2.47 -8.35; Mo 2.32 1.15 8.34; Mo 2.21 1.39 -8.34; Mo -2.24 1.39 -8.34; Mo 0.09 -2.71 8.34; Mo 0.09 2.44 9.25; Mo 2.21 -1.18 -9.25; Mo -2.24 -1.18 -9.25; Mo -2.14 -1.43 9.25; Mo -0.02 2.69 -9.25; Mo 2.32 -1.42 9.25; Mo -4.47 -2.47 -8.35; Mo -4.37 -2.71 8.35; Mo -0.01 0.11 -10.13; Mo 0.09 -0.13 10.13; Mo 4.55 2.43 9.25; Mo 4.44 2.68 -9.24; Mo -2.14 3.73 10.13; Mo 2.21 -3.75 -10.13; Mo -2.24 -3.75 -10.13; Mo -4.37 -0.13 10.13; Mo 2.32 3.73 10.13; Mo 4.44 0.11 -10.13; Mo -2.14 1.14 11.06; Mo -0.02 -2.46 -11.06; Mo 2.32 1.14 11.06; Mo 2.21 1.40 -11.06; Mo -2.25 1.40 -11.06; Mo 0.09 -2.72 11.06; Mo -4.48 -2.45 -11.06; Mo -4.36 -2.72 11.06; Mo 0.09 2.44 12.00; Mo 2.21 -1.17 -11.99; Mo -2.24 -1.17 -11.99; Mo -2.14 -1.42 12.00; Mo -0.02 2.68 -11.99; Mo 2.32 -1.42 12.00; Mo 0.09 -0.14 12.69; Mo -0.02 0.12 -12.69; Mo 4.54 2.44 12.00; Mo 4.44 2.68 -11.99; Mo -2.14 3.71 12.69; Mo 2.21 -3.74 -12.69; Mo -2.25 -3.74 -12.69; Mo -4.36 -0.14 12.69; Mo 2.32 3.71 12.69; Mo 4.44 0.12 -12.69; Mo -2.19 1.28 -13.90; Mo 0.04 -2.58 -13.90; Mo 2.26 1.28 -13.90; Mo -4.42 -2.58 -13.90"}, "run_times": ["relaxations with the learned potential PET-MAD, which propose the guest's sites, 4 runs (120 to 128 atoms): 59 to 182 s each on 16 vCPUs (AMD EPYC, Intel Xeon).", "r²SCAN relaxation, 16 runs (120 to 129 atoms): 170 to 605 s each on 8 vCPUs (AMD EPYC).", "r²SCAN single point, with a search for lower electronic states, in the DFT code (128 atoms): 340 s on 16 vCPUs (AMD EPYC).", "r²SCAN single point, with a search for lower electronic states, in the DFT code, 3 runs (120 to 129 atoms): 31 to 62 s each on one H100.", "r²SCAN single point, with a search for lower electronic states, in the DFT code, 9 runs (120 to 128 atoms): 36 to 62 s each on one H200.", "PBEsol stresses of the perfect crystal, for its lattice, in the DFT code (1 atoms): 5 s on 16 vCPUs (AMD EPYC).", "PBEsol single point, with a search for lower electronic states, in the DFT code, 4 runs (120 to 129 atoms): 21 to 24 s each on one H200.", "PBEsol single point, with a search for lower electronic states, in the DFT code (128 atoms): 144 s on 16 vCPUs (AMD EPYC).", "RPBE stresses of the perfect crystal, for its lattice, in the DFT code (1 atoms): 4 s on 16 vCPUs (AMD EPYC).", "RPBE single point, with a search for lower electronic states, in the DFT code, 2 runs (120 to 129 atoms): 24 to 25 s each on one H100.", "RPBE single point, with a search for lower electronic states, in the DFT code (128 atoms): 100 s on 16 vCPUs (AMD EPYC).", "RPBE single point, with a search for lower electronic states, in the DFT code, 4 runs (120 to 121 atoms): 21 to 27 s each on one H200.", "r²SCAN relaxation, in which at least one calculation stopped for want of memory, 6 runs: 527 to 2,964 s each on 8 vCPUs (AMD EPYC, Intel Xeon).", "r²SCAN relaxation, 4 runs (120 to 121 atoms): 16 to 26 s each on one H200.", "r²SCAN relaxation (119 atoms): 314 s on 16 vCPUs (AMD EPYC).", "r²SCAN relaxation (121 atoms): 24 s on one H100.", "PBEsol single point, with a search for lower electronic states, in the DFT code, 2 runs (120 to 121 atoms): 29 to 31 s each on one H100."]}